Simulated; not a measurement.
{"material": "Pnma Zr₃N₄(100) on Pmn2₁ Ag₃AsS₄(110)", "family": "junctions of semiconductors and insulators", "design": {"substrate": "Ag3AsS4", "film": "Zr3N4", "fit": 1}, "method": "One abrupt interface between two stoichiometric slabs in vacuum, at 0 K, with the film strained to the substrate. Indices are on the axes of each space group's standard setting. Each crystal was relaxed beforehand in r²SCAN+rVV10 in VASP. The learned potential PET-MAD ranked its faces and endings, and with D3 chose the arrangement, and but for magnetic metals and some other magnets set the film's thinning and inner displacements and each slab's far face, which DFT holds as they are. r²SCAN+rVV10 in our DFT code (PAW, 480 eV, dipole correction) relaxed up to 6 Å on each side of the interface, and the same atoms of each slab alone, for up to three pairs of endings. The values are those of the pair with the highest work of separation less the cost of its two cuts, which is the potential's less what the bare slabs gain in DFT. Band edges are those of the unstrained bulk crystals in HSE06, plus any spin–orbit shift from r²SCAN in VASP, lined up by the atoms' potentials in each slab's middle, and followed to the interface along any field there.", "check_against_measurements": {"summary": "The valence offsets were compared with published measurements on 103 pairs, whatever face was measured, and the conduction offsets on 40, many of them derived from measured gaps. They were 0.91 and 0.93 eV off (root mean square). Half of the valence offsets were within 0.38 eV, but 19 missed by over 1 eV, and the worst by 3.9 eV. Sorted afterwards, those with a face that is said to be made neutral by a partly filled plane, or with a warning of a field, did no better than predicting no change, and those with a gap of over 6 eV were about 1.2 eV off. The work and the dipole are unchecked. About a fifth of the library was added after this comparison: most of its magnets, ordered alloys and semimetals, every crystal of over 24 atoms, and those with Pr, Nd or a noble gas.", "properties": {"valence offset": {"bar": "missed, with a mean error in a change of 0.92 eV, against a bar of 0.35 and 1.76 for predicting no change", "least_change_taken_as_resolved": "0.95 eV"}, "conduction offset": {"bar": "missed, with a mean error in a change of 0.70 eV, against a bar of 0.35 and 1.42 for predicting no change", "least_change_taken_as_resolved": "0.95 eV"}}}, "warnings": ["Only those faces of Zr₃N₄ that have small cells were tried, so it may have one of lower energy.", "Nothing tests how far the two crystals would react in time, or whether this interface could be grown. Other faces, endings or oxygen contents can give very different values."], "caution": "Some of these results are doubtful; see the notes after them.", "substrate": {"formula": "Ag3AsS4", "space_group": "Pmn2_1", "lattice_lengths_A": [7.725, 6.966, 6.558], "face": "(110)", "cells_in_the_ending": 1, "outer_planes_before_relaxing": "AgS, AgS at 0.4 Å, Ag at 0.9 Å, S at 1.4 Å", "on_the_relaxed_bare_face": "each element's outermost atom lies at a depth of 0.0 Å for S, 0.7 Å for Ag and 1.6 Å for As", "hse06_gap_eV": 1.59, "r2scan_rvv10_gap_without_spin_orbit_coupling_eV": 0.87, "spin_orbit_coupling_included": true, "bare_ionisation_energy_eV": 6.12, "bare_electron_affinity_eV": 4.53}, "film": {"formula": "Zr3N4", "space_group": "Pnma", "lattice_lengths_A": [9.764, 3.279, 10.813], "face": "(100)", "cells_in_the_ending": 1, "outer_planes_before_relaxing": "N, Zr at 0.7 Å, ZrN at 1.1 Å, N at 1.5 Å (the cut goes through a plane of N₂, and leaves it partly filled, with N)", "on_the_relaxed_bare_face": "each element's outermost atom lies at a depth of 0.0 Å for N and 0.3 Å for Zr", "note": "The lattice lengths are the unstrained crystal's, and the bare levels the strained film's.", "hse06_gap_eV": 1.95, "r2scan_rvv10_gap_without_spin_orbit_coupling_eV": 1.4, "spin_orbit_coupling_included": true, "bare_ionisation_energy_eV": 5.29, "bare_electron_affinity_eV": 3.34}, "fit": "2 cells of Zr₃N₄(100) on 1 of Ag₃AsS₄(110), with [010] along [001], in 68.2 Å² and 220 atoms; the film is strained by +0.0% and −3.8% in the plane and +1.9% along its normal", "values": {"valence_offset_eV": -0.35, "conduction_offset_eV": 0.02, "work_of_separation_J_per_m2": 1.25, "shortest_distance_across_A": 1.68, "interface_dipole_eV": -1.18, "alignment": "between types I and II, as the two conduction edges are nearly level"}, "standard_errors": {}, "definitions": {"valence_offset_eV": "The film's valence edge less the substrate's.", "conduction_offset_eV": "The film's conduction edge less the substrate's.", "work_of_separation_J_per_m2": "The energy to part the interface into two relaxed slabs, with the film still strained.", "shortest_distance_across_A": "The shortest distance between an atom of the substrate and one of the film.", "interface_dipole_eV": "How far joining raises the film's levels against the substrate's, from where a common vacuum level puts them."}, "search": ["the learned potential PET-MAD, with D3's dispersion, relaxed 48 placings of 3 pairs of endings, and has a work of separation of 1.36 J/m² for this one", "Ag₃AsS₄ ends, before relaxing and in one cell of its face, in AgS, AgS at 0.4 Å, Ag at 0.9 Å, S at 1.4 Å", "Zr₃N₄ ends, before relaxing and in one cell of its face, in N, Zr at 0.7 Å, ZrN at 1.1 Å, N at 1.5 Å (the cut goes through a plane of N₂, and leaves it partly filled, with N)"], "other_endings": ["in the same DFT with Zr₃N₄ ending in ZrN, N at 1.2 Å, ZrN at 1.6 Å, Zr at 1.9 Å (the cut goes through a plane of ZrN₂, and leaves it partly filled, with ZrN), which ranks 0.40 J/m² behind: valence offset +0.22 eV, conduction offset +0.58 eV, dipole −0.20 eV and work of separation 0.67 J/m², with a bare ionisation energy of 5.70 eV for Zr₃N₄ and N–Ag nearest across (its joined cell's furthest atom, of Ag, moved 1.89 Å; less sure, for next to no gap in the joined cell and a rearranged joined cell)", "in the same DFT with Zr₃N₄ ending in ZrN, N at 0.9 Å, ZrN at 1.3 Å, Zr at 1.6 Å (the cut goes through a plane of ZrN₂, and leaves it partly filled, with ZrN), which ranks 0.42 J/m² behind: valence offset +0.37 eV, conduction offset +0.73 eV, dipole −0.46 eV and work of separation 0.61 J/m², with a bare ionisation energy of 5.29 eV for Zr₃N₄ and N–Ag nearest across (its joined cell's furthest atom, of Ag, moved 1.60 Å; less sure, for a rearranged joined cell and a rearranged bare slab)"], "bonding": "shortest distance across 1.68 Å (N–S, the film's atom first); contacts within 1.17 times their covalent radii and 0.7 Å of both atoms' shortest: N–S 1.5 per nm² at 1.68 Å, N–Ag 1.5 per nm² at 2.21 Å, Zr–S 4.4 per nm² at 2.52–2.88 Å, Zr–Ag 4.4 per nm² at 3.31–3.39 Å", "structure": {"cell_A": [[6.558, 0.0, 0.0], [0.0, 10.402, 0.0], [0.0, 0.0, 64.0]], "symbols": "Ag S S Ag Ag S S As As S S Ag Ag S S Ag Ag S S Ag Ag S S As As S S Ag Ag S S Ag Ag S S Ag Ag S S As As S S Ag Ag S S Ag Ag S S Ag Ag S S As As S S Ag Ag S S Ag Ag S S Ag Ag S S As As S S Ag Ag S S Ag N Zr N Zr N Zr N N Zr N Zr N Zr N N Zr N Zr N Zr N N Zr N Zr N Zr N N Zr N Zr N Zr N N Zr N Zr N Zr N N Zr N Zr N Zr N N Zr N Zr N Zr N N Zr N Zr N Zr N N Zr N Zr N Zr N N Zr N Zr N Zr N N Zr N Zr N Zr N N Zr N Zr N Zr N N Zr N Zr N Zr N N Zr N Zr N Zr N N Zr N Zr N Zr N N Zr N Zr N Zr N N Zr N Zr N Zr N N Zr N Zr N Zr N N Zr N Zr N Zr N", "substrate_atoms": 80, "positions_from_the_learned_potential_A": [[0.5, 3.38, 7.67], [2.8, 2.77, 7.02], [5.92, 5.58, 7.56], [3.59, 4.85, 8.1], [0.58, 9.77, 9.12], [2.8, 9.89, 8.1], [5.71, 1.35, 8.41], [3.52, 1.47, 8.61], [0.05, 6.08, 9.56], [2.23, 6.23, 9.62], [5.71, 8.03, 10.05], [3.2, 8.55, 10.13], [0.33, 2.28, 10.5], [2.84, 2.08, 10.64], [5.89, 4.58, 11.01], [3.33, 4.55, 11.2], [6.53, 8.97, 12.23], [2.55, 8.71, 12.52], [6.07, 1.02, 12.62], [3.62, 0.57, 12.62], [0.34, 5.27, 13.17], [2.79, 5.32, 13.62], [5.65, 7.38, 13.99], [3.47, 7.38, 14.0], [0.19, 1.61, 14.63], [2.37, 1.61, 14.63], [6.07, 3.67, 15.0], [3.62, 3.71, 15.45], [0.34, 8.42, 16.01], [2.79, 7.96, 16.01], [5.83, 0.27, 16.11], [3.25, 0.02, 16.39], [6.53, 4.3, 17.41], [2.55, 4.05, 17.69], [6.07, 6.76, 17.79], [3.62, 6.31, 17.79], [0.34, 0.61, 18.35], [2.79, 0.65, 18.8], [5.65, 2.72, 19.17], [3.47, 2.71, 19.17], [0.19, 7.34, 19.8], [2.37, 7.34, 19.8], [6.07, 9.41, 20.18], [3.62, 9.45, 20.63], [0.34, 3.75, 21.18], [2.79, 3.3, 21.18], [5.83, 6.01, 21.28], [3.25, 5.76, 21.56], [6.53, 10.04, 22.58], [2.55, 9.78, 22.86], [6.07, 2.1, 22.96], [3.62, 1.64, 22.97], [0.34, 6.34, 23.52], [2.79, 6.39, 23.97], [5.65, 8.45, 24.34], [3.47, 8.45, 24.34], [0.19, 2.68, 24.97], [2.37, 2.68, 24.98], [6.07, 4.74, 25.35], [3.62, 4.78, 25.8], [0.34, 9.49, 26.35], [2.79, 9.03, 26.36], [5.83, 1.35, 26.45], [3.33, 1.02, 26.54], [6.34, 6.07, 27.7], [2.39, 5.28, 27.97], [5.96, 8.43, 28.54], [3.61, 7.46, 28.37], [0.31, 1.81, 28.65], [2.8, 1.69, 28.92], [5.51, 4.03, 29.02], [3.36, 3.77, 29.25], [0.14, 8.63, 30.7], [2.39, 8.59, 30.48], [6.3, 0.6, 30.79], [3.63, 0.36, 30.92], [0.25, 3.92, 31.13], [2.72, 4.15, 31.36], [5.66, 5.87, 32.26], [3.49, 6.62, 31.31], [5.38, 6.13, 56.98], [3.74, 7.25, 56.7], [5.38, 3.56, 56.57], [3.74, 2.58, 55.97], [5.39, 8.85, 56.02], [3.74, 9.99, 55.2], [5.38, 1.13, 55.1], [3.74, 6.5, 54.78], [5.38, 5.06, 55.08], [3.74, 3.57, 54.09], [5.38, 7.63, 53.53], [3.74, 8.99, 53.48], [5.38, 2.11, 53.17], [5.38, 5.73, 52.62], [3.74, 1.13, 52.38], [3.74, 4.74, 51.81], [5.38, 8.32, 51.49], [3.74, 9.62, 51.45], [5.38, 3.24, 51.09], [3.74, 1.92, 50.21], [5.38, 0.46, 50.14], [3.74, 5.66, 49.89], [5.38, 7.12, 49.81], [3.74, 8.44, 48.94], [5.39, 4.42, 48.58], [3.75, 3.12, 48.54], [5.38, 9.94, 48.21], [5.38, 6.31, 47.59], [3.74, 0.59, 47.45], [3.75, 7.38, 46.83], [5.38, 3.78, 46.52], [3.75, 2.48, 46.47], [5.38, 8.86, 46.1], [3.75, 10.19, 45.23], [5.38, 1.25, 45.16], [3.74, 6.45, 44.92], [5.38, 4.99, 44.84], [3.75, 3.66, 43.97], [5.38, 7.68, 43.61], [3.74, 8.99, 43.56], [5.38, 2.17, 43.24], [5.38, 5.79, 42.62], [3.74, 1.11, 42.48], [3.74, 4.74, 41.86], [5.38, 8.32, 41.54], [3.74, 9.62, 41.49], [5.38, 3.24, 41.13], [3.74, 1.92, 40.26], [5.38, 0.46, 40.18], [3.74, 5.66, 39.94], [5.38, 7.12, 39.86], [3.74, 8.44, 38.99], [5.39, 4.42, 38.63], [3.75, 3.12, 38.58], [5.35, 9.95, 38.25], [5.37, 6.32, 37.69], [3.73, 0.54, 37.37], [3.76, 7.34, 36.86], [5.38, 3.81, 36.58], [3.76, 2.51, 36.49], [5.38, 8.76, 36.07], [3.69, 10.29, 35.04], [5.42, 1.25, 35.18], [3.72, 6.36, 34.96], [5.4, 4.88, 34.82], [3.73, 3.55, 34.23], [5.4, 7.78, 33.92], [3.74, 8.84, 33.58], [5.24, 2.16, 33.35], [3.66, 0.98, 33.03], [2.1, 6.13, 56.98], [0.46, 7.25, 56.7], [2.1, 3.56, 56.57], [0.46, 2.58, 55.97], [2.11, 8.85, 56.02], [0.47, 9.99, 55.2], [2.1, 1.13, 55.1], [0.46, 6.5, 54.78], [2.1, 5.06, 55.08], [0.46, 3.57, 54.09], [2.1, 7.63, 53.53], [0.46, 8.99, 53.48], [2.11, 2.11, 53.17], [2.1, 5.73, 52.62], [0.47, 1.13, 52.38], [0.46, 4.74, 51.81], [2.1, 8.32, 51.49], [0.46, 9.62, 51.45], [2.11, 3.24, 51.09], [0.46, 1.92, 50.21], [2.1, 0.46, 50.14], [0.47, 5.66, 49.89], [2.1, 7.12, 49.81], [0.46, 8.44, 48.94], [2.11, 4.42, 48.58], [0.47, 3.12, 48.54], [2.1, 9.94, 48.21], [2.1, 6.31, 47.59], [0.46, 0.59, 47.45], [0.47, 7.38, 46.83], [2.11, 3.78, 46.52], [0.47, 2.48, 46.47], [2.1, 8.86, 46.1], [0.47, 10.19, 45.23], [2.11, 1.25, 45.16], [0.46, 6.45, 44.92], [2.1, 4.99, 44.84], [0.47, 3.66, 43.97], [2.1, 7.68, 43.61], [0.46, 8.99, 43.56], [2.11, 2.17, 43.24], [2.1, 5.79, 42.62], [0.47, 1.11, 42.48], [0.46, 4.74, 41.86], [2.1, 8.32, 41.54], [0.46, 9.62, 41.49], [2.11, 3.24, 41.13], [0.46, 1.92, 40.26], [2.1, 0.46, 40.18], [0.47, 5.66, 39.94], [2.1, 7.12, 39.86], [0.46, 8.44, 38.99], [2.11, 4.42, 38.63], [0.47, 3.12, 38.58], [2.11, 9.96, 38.27], [2.12, 6.33, 37.7], [0.45, 0.55, 37.47], [0.46, 7.29, 36.92], [2.11, 3.81, 36.6], [0.46, 2.5, 36.46], [2.1, 8.77, 36.0], [0.43, 10.14, 35.34], [1.98, 1.25, 35.17], [0.52, 6.37, 34.99], [2.12, 4.84, 34.9], [0.49, 3.54, 34.24], [2.07, 7.83, 34.02], [0.46, 9.02, 33.61], [2.03, 2.15, 33.26], [0.35, 1.48, 32.08]], "relaxed_positions_A": [[0.5, 3.38, 7.67], [2.8, 2.77, 7.02], [5.92, 5.58, 7.56], [3.59, 4.85, 8.1], [0.58, 9.77, 9.12], [2.8, 9.89, 8.1], [5.71, 1.35, 8.41], [3.52, 1.47, 8.61], [0.05, 6.08, 9.56], [2.23, 6.23, 9.62], [5.71, 8.03, 10.05], [3.2, 8.55, 10.13], [0.33, 2.28, 10.5], [2.84, 2.08, 10.64], [5.89, 4.58, 11.01], [3.33, 4.55, 11.2], [6.53, 8.97, 12.23], [2.55, 8.71, 12.52], [6.07, 1.02, 12.62], [3.62, 0.57, 12.62], [0.34, 5.27, 13.17], [2.79, 5.32, 13.62], [5.65, 7.38, 13.99], [3.47, 7.38, 14.0], [0.19, 1.61, 14.63], [2.37, 1.61, 14.63], [6.07, 3.67, 15.0], [3.62, 3.71, 15.45], [0.34, 8.42, 16.01], [2.79, 7.96, 16.01], [5.83, 0.27, 16.11], [3.25, 0.02, 16.39], [6.53, 4.3, 17.41], [2.55, 4.05, 17.69], [6.07, 6.76, 17.79], [3.62, 6.31, 17.79], [0.34, 0.61, 18.35], [2.79, 0.65, 18.8], [5.65, 2.72, 19.17], [3.47, 2.71, 19.17], [0.19, 7.34, 19.8], [2.37, 7.34, 19.8], [6.07, 9.41, 20.18], [3.62, 9.45, 20.63], [0.34, 3.75, 21.18], [2.79, 3.3, 21.18], [5.83, 6.01, 21.28], [3.25, 5.76, 21.56], [6.53, 10.04, 22.58], [2.55, 9.78, 22.86], [6.07, 2.1, 22.96], [3.62, 1.64, 22.97], [0.34, 6.34, 23.52], [2.79, 6.39, 23.97], [5.65, 8.45, 24.34], [3.47, 8.45, 24.34], [0.19, 2.68, 24.97], [2.37, 2.68, 24.98], [6.07, 4.74, 25.35], [3.62, 4.78, 25.8], [0.34, 9.49, 26.35], [2.79, 9.03, 26.36], [5.83, 1.35, 26.45], [3.32, 1.04, 26.58], [6.33, 6.11, 27.73], [2.37, 5.25, 27.97], [5.93, 8.48, 28.53], [3.64, 7.41, 28.27], [0.32, 1.78, 28.65], [2.81, 1.68, 28.95], [5.5, 4.01, 28.98], [3.35, 3.77, 29.28], [0.15, 8.63, 30.68], [2.39, 8.6, 30.35], [6.28, 0.59, 30.8], [3.63, 0.29, 30.95], [0.26, 3.97, 31.06], [2.71, 4.16, 31.37], [5.6, 5.83, 32.26], [3.52, 6.68, 31.26], [5.38, 6.13, 57.0], [3.73, 7.25, 56.72], [5.38, 3.56, 56.59], [3.74, 2.57, 55.99], [5.38, 8.85, 56.04], [3.74, 9.98, 55.22], [5.38, 1.12, 55.12], [3.74, 6.49, 54.8], [5.38, 5.06, 55.1], [3.74, 3.57, 54.11], [5.38, 7.63, 53.55], [3.74, 8.99, 53.5], [5.38, 2.11, 53.19], [5.38, 5.72, 52.64], [3.74, 1.13, 52.4], [3.74, 4.73, 51.83], [5.38, 8.32, 51.51], [3.74, 9.62, 51.47], [5.38, 3.24, 51.1], [3.74, 1.92, 50.23], [5.38, 0.46, 50.16], [3.74, 5.66, 49.91], [5.38, 7.12, 49.83], [3.74, 8.44, 48.96], [5.38, 4.42, 48.6], [3.74, 3.12, 48.56], [5.38, 9.94, 48.23], [5.38, 6.31, 47.61], [3.74, 0.59, 47.47], [3.74, 7.38, 46.85], [5.38, 3.78, 46.54], [3.74, 2.48, 46.49], [5.38, 8.86, 46.12], [3.74, 10.19, 45.25], [5.38, 1.25, 45.18], [3.74, 6.45, 44.93], [5.38, 4.98, 44.86], [3.74, 3.66, 43.99], [5.38, 7.68, 43.63], [3.74, 8.98, 43.58], [5.38, 2.17, 43.26], [5.38, 5.79, 42.64], [3.74, 1.11, 42.5], [3.74, 4.73, 41.87], [5.38, 8.32, 41.56], [3.74, 9.62, 41.51], [5.38, 3.24, 41.15], [3.74, 1.92, 40.28], [5.38, 0.46, 40.2], [3.74, 5.66, 39.95], [5.38, 7.12, 39.88], [3.74, 8.44, 39.01], [5.38, 4.42, 38.65], [3.74, 3.12, 38.6], [5.36, 9.95, 38.26], [5.37, 6.3, 37.67], [3.72, 0.54, 37.42], [3.76, 7.33, 36.87], [5.38, 3.77, 36.6], [3.75, 2.49, 36.51], [5.38, 8.75, 36.08], [3.7, 10.28, 35.03], [5.42, 1.24, 35.19], [3.71, 6.37, 34.94], [5.38, 4.87, 34.87], [3.72, 3.54, 34.25], [5.41, 7.76, 33.87], [3.75, 8.83, 33.56], [5.25, 2.16, 33.36], [3.67, 0.98, 33.04], [2.1, 6.13, 57.0], [0.46, 7.25, 56.72], [2.1, 3.56, 56.59], [0.46, 2.57, 55.99], [2.1, 8.85, 56.04], [0.46, 9.98, 55.22], [2.1, 1.12, 55.12], [0.46, 6.49, 54.8], [2.1, 5.06, 55.1], [0.46, 3.57, 54.11], [2.1, 7.63, 53.55], [0.46, 8.99, 53.5], [2.1, 2.11, 53.19], [2.1, 5.72, 52.64], [0.46, 1.13, 52.4], [0.46, 4.73, 51.83], [2.1, 8.32, 51.51], [0.46, 9.62, 51.47], [2.1, 3.24, 51.1], [0.46, 1.92, 50.23], [2.1, 0.46, 50.16], [0.46, 5.66, 49.91], [2.1, 7.12, 49.83], [0.46, 8.44, 48.96], [2.1, 4.42, 48.6], [0.46, 3.12, 48.56], [2.1, 9.94, 48.23], [2.1, 6.31, 47.61], [0.46, 0.59, 47.47], [0.46, 7.38, 46.85], [2.1, 3.78, 46.54], [0.46, 2.48, 46.49], [2.1, 8.86, 46.12], [0.46, 10.19, 45.25], [2.1, 1.25, 45.18], [0.46, 6.45, 44.93], [2.1, 4.98, 44.86], [0.46, 3.66, 43.99], [2.1, 7.68, 43.63], [0.46, 8.98, 43.58], [2.1, 2.17, 43.26], [2.1, 5.79, 42.64], [0.46, 1.11, 42.5], [0.46, 4.73, 41.87], [2.1, 8.32, 41.56], [0.46, 9.62, 41.51], [2.1, 3.24, 41.15], [0.46, 1.92, 40.28], [2.1, 0.46, 40.2], [0.46, 5.66, 39.95], [2.1, 7.12, 39.88], [0.46, 8.44, 39.01], [2.1, 4.42, 38.65], [0.46, 3.12, 38.6], [2.1, 9.96, 38.28], [2.12, 6.33, 37.69], [0.45, 0.54, 37.5], [0.46, 7.28, 36.91], [2.1, 3.77, 36.62], [0.46, 2.48, 36.48], [2.1, 8.75, 36.01], [0.43, 10.12, 35.33], [1.98, 1.22, 35.19], [0.52, 6.37, 34.97], [2.1, 4.8, 34.92], [0.47, 3.54, 34.25], [2.09, 7.8, 34.03], [0.48, 9.0, 33.61], [2.03, 2.1, 33.26], [0.34, 1.48, 32.08]], "largest_force_eV_per_A": 0.024}, "notes_on_the_results": {"warnings": ["Alone, the slab of Zr₃N₄ has states deep in its gap, as a face that isn't fully reconstructed does. Its bare levels, the dipole and the work may therefore be far from a real surface's, and so may the line-up where the crystals hardly bond.", "The joined cell has rearranged, moving an atom of S in Ag₃AsS₄ by 1.4 Å, and another search could end elsewhere."]}, "run_times": ["structure search with the learned potential PET-MAD and D3 (220 atoms): 778 s on 16 vCPUs (AMD EPYC).", "r²SCAN+rVV10 potentials and edges of a bulk crystal in our DFT code, 2 runs (16 to 28 atoms): 6 to 13 s each on 16 vCPUs (AMD EPYC).", "HSE06 band edges of a bulk crystal in our DFT code (16 atoms): 12 s on 16 vCPUs (Intel Xeon).", "HSE06 band edges of a bulk crystal in our DFT code (28 atoms): 8 s on 60 vCPUs (Intel Xeon).", "r²SCAN+rVV10 relaxation of a slab in our DFT code, 7 runs (80 to 220 atoms): 158 to 1,705 s each on 16 vCPUs (AMD EPYC, Intel Xeon).", "r²SCAN+rVV10 single point of a slab in our DFT code, 7 runs (80 to 220 atoms): 44 to 562 s each on 16 vCPUs (AMD EPYC, Intel Xeon)."]}